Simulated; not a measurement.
{"formula": "AgGaSiSe4", "space_group": "I-4", "property": "band gap", "method": {"name": "HSE06, without phonons or spin–orbit coupling, but for the values that name the coupling", "program": "dft", "known_error": "In our tests on 80 compounds of Cu or Ag, HSE06 missed the measured gap by 0.35 eV on average, and was usually too narrow."}, "notes": ["HSE06's band edges were sought on its k-mesh, at points where the ground state's bands lie at or near their edges, and where its own levels pointed to a narrower gap. So a place that symmetry doesn't fix is usually taken from those bands, and is only rough.", "Coordinates of k are in the reciprocal axes of the conventional cell."], "structure": {"cell": {"a": 5.749, "c": 10.253}, "sites": [["Ag", "2a", 0, 0, 0], ["Ga", "2c", 0, 0.5, 0.25], ["Si", "2b", 0, 0, 0.5], ["Se", "8g", 0.2146, 0.2336, 0.6346]], "relaxed_in": "r²SCAN+rVV10", "starting_structure": "a guess, made by putting other elements into a structure that a learned potential had relaxed, and scaling its cell"}, "values": {"band_gap_eV": 2.65, "gap_type": "indirect", "valence_top_at": "near k = (0.05, 0.63, 0)", "conduction_bottom_at": "Γ", "least_direct_gap_eV": 2.87, "least_direct_gap_at": "Γ", "band_gap_with_spin_orbit_eV": 2.64}, "measured": ["Measured on AgGaSiSe4 (orthorhombic): band gap 2.33 eV (300 K).", "Measured on AgGaSiSe4 (orthorhombic): band gap 2.63 eV."], "ground_state": {"method": "r²SCAN+rVV10", "program": "dft", "energy_above_hull_meV_per_atom": 0, "band_gap_eV": 2.04, "magnetic_order": "none"}, "notes_on_the_results": {"notes": ["The gap with spin–orbit coupling is HSE06's, less the 0.01 eV that the coupling takes from the gap in r²SCAN on this structure."]}, "run_times": {"this_property": ["HSE06 single point with band energies (7 atoms, 4×4×4 k-mesh, bands at 3 k-points): 26 s on 16 vCPUs (AMD EPYC).", "r²SCAN single point, 2 runs (7 atoms): 9 s (4×4×4 k-mesh) and 13 s (245 k-points) on 4 vCPUs (AMD EPYC).", "r²SCAN single point with band energies, 2 runs (7 atoms, 4×4×4 k-mesh): 8 s (bands at 13 k-points) and 14 s (bands at 63 k-points) on 4 vCPUs (AMD EPYC).", "r²SCAN+SOC single point with band energies (7 atoms, 4×4×4 k-mesh, with a search for the band edges over many further k-points): 17 s on 16 vCPUs (AMD EPYC).", "Together these used 14 vCPU-minutes.", "Of these, the runs added for a study of the band edges with spin–orbit coupling (methods run: r²SCAN, r²SCAN+SOC) used 7.5 vCPU-minutes.", "A calculation may also rest on runs that weren't added for it."]}}